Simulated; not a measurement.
{"formula": "In12Ga4Rh2O15", "space_group": "Pmn2_1", "property": "orbital make-up of the electronic states", "method": {"name": "r²SCAN, with Löwdin's projections of the states", "program": "our DFT code", "known_error": "In our tests on 61 crystals, our DFT code and VASP agreed within 0.05 eV on a centre and 1 point on a share nine times in ten, but another choice of orbitals often changes a share by 10 to 60% of itself, and typically moves a centre by 0.1 eV, or by 0.3 for an early metal's d and 0.7 for a metal's p."}, "notes": ["Our DFT code projects the states on free atoms' orbitals, made orthogonal by Löwdin's method, and our own script averages over energy, so counts and shares are approximate.", "A shell's centre is the mean energy of the middle 80% of its filled states, over all its element's atoms, and its marks are the means around their 10% and 90% points. Its count includes its share of the bonds, so a formally empty shell has one too.", "What a shell has below the lowest energy that is counted, as in the 2s bands of N, O and F, is left out, so its count can be short.", "Energies are from the valence-band top, and states are counted down to −12 eV, or −17 for In 5s and Ga 4s. A shell may have gaps between its marks, so its centre is a mean and needn't be a level. Weight in a distant band can pull a mark far out, and the centre too.", "The shares of the highest filled and the lowest empty state are means over any states that are degenerate with them. Those within 0.3 eV can differ, since a flatter band nearby can outweigh that state.", "The rest of the states lies in shells that aren't named, such as most elements' outer s, or in no orbital, as between the atoms. Most metals' empty p shells aren't projected on, so their neighbours' counts and shares take in part of that weight.", "These states are calculated without spin–orbit coupling, which would split In 5p.", "The remaining notes are on the crystal's structure and ground state.", "The gap of an oxide of Zn, Cd, In or tetravalent Sn in r²SCAN is often half the real one."], "structure": {"cell": {"a": 7.455, "b": 6.765, "c": 19.618}, "sites": [["In", "2a", 0, 0.0064, 0], ["In", "2a", 0, 0.2915, 0.2355], ["In", "2a", 0, 0.4789, 0.4837], ["In", "2a", 0, 0.8023, 0.252], ["In", "4b", 0.2293, 0.2246, 0.6209], ["In", "4b", 0.2352, 0.277, 0.8733], ["In", "4b", 0.2421, 0.7678, 0.865], ["In", "4b", 0.2504, 0.269, 0.1068], ["Ga", "2a", 0, 0.034, 0.7639], ["Ga", "2a", 0, 0.5155, 0.7371], ["Ga", "2a", 0, 0.5244, 0.9922], ["Ga", "2a", 0, 0.9866, 0.4912], ["Rh", "2a", 0, 0.0186, 0.1344], ["Rh", "2a", 0, 0.4896, 0.3498], ["O", "2a", 0, 0.0886, 0.6734], ["O", "2a", 0, 0.2137, 0.546], ["O", "2a", 0, 0.2891, 0.941], ["O", "2a", 0, 0.3184, 0.8014], ["O", "2a", 0, 0.7427, 0.933], ["O", "2a", 0, 0.7452, 0.7882], ["O", "2a", 0, 0.7588, 0.5487], ["O", "4b", 0.1908, 0.4998, 0.6768], ["O", "4b", 0.214, 0.522, 0.039], ["O", "4b", 0.2161, 0.9847, 0.4452], ["O", "4b", 0.2344, 0.0306, 0.8042]], "relaxed_in": "r²SCAN", "starting_structure": "a guess, made by putting other elements into another crystal's structure, and relaxing or resizing it with learned potentials"}, "values": {"filled_shells": {"In 5s": {"electrons_per_atom": 0.9, "centre_eV": -4.56, "lower_mark_eV": -7.1, "upper_mark_eV": -0.7}, "In 5p": {"electrons_per_atom": 1.2, "centre_eV": -3.12, "lower_mark_eV": -6.0, "upper_mark_eV": -0.3}, "Ga 4s": {"electrons_per_atom": 0.5, "centre_eV": -6.81, "lower_mark_eV": -8.0, "upper_mark_eV": -4.7}, "Ga 4p": {"electrons_per_atom": 0.8, "centre_eV": -4.7, "lower_mark_eV": -6.6, "upper_mark_eV": -2.8}, "Rh 4d": {"electrons_per_atom": 8.4, "centre_eV": -1.85, "lower_mark_eV": -3.0, "upper_mark_eV": -1.0}, "O 2p": {"electrons_per_atom": 4.9, "centre_eV": -3.76, "lower_mark_eV": -6.4, "upper_mark_eV": -1.8}}, "shares_within_0.3_eV_of_the_valence_band_top_percent": {"In 5p": 43, "O 2p": 26, "In 5s": 18, "Rh 4d": 8, "the rest": 4}, "shares_within_0.3_eV_of_the_conduction_band_bottom_percent": {"In 5s": 33, "In 5p": 21, "Rh 4d": 19, "O 2p": 10, "Ga 4p": 5, "Ga 4s": 2, "the rest": 11}, "shares_of_the_highest_filled_state_percent": {"In 5p": 52, "O 2p": 23, "In 5s": 16, "Rh 4d": 5, "the rest": 4}, "shares_of_the_lowest_empty_state_percent": {"In 5s": 40, "Rh 4d": 20, "In 5p": 10, "O 2p": 9, "Ga 4p": 7, "Ga 4s": 2, "the rest": 12}}, "ground_state": {"method": "r²SCAN", "program": "our DFT code", "energy_above_hull_meV_per_atom": 0, "magnetic_order": "none"}, "run_times": {"this_property": ["Our DFT code, r²SCAN single point with density of states (66 atoms, 48 k-points, 192-point k-mesh for the density of states): 20 min on 16 vCPUs (Intel Xeon)."]}}